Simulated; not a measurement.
{"series": "Adsorption of N on layered materials", "what_changes": "the material", "about": "These values are gathered from the members' own records, and the series may have further members that aren't given here. A pair of members is compared in the methods that have both. The methods disagree on it if two put it in opposite orders, each by more than any stated margin, and it's otherwise too close to tell if one is within that margin. Signs are counted likewise. A percentage is null where the mean size is within the margin. Agreement between methods doesn't show that they're right.", "quantities": [{"quantity": "adsorption energy, in eV", "methods_and_checks": ["Plane-wave PAW DFT, with one adsorbate in a periodic slab's cell. A learned potential proposed the poses, r²SCAN+rVV10 relaxed the best, and the other functionals took its lowest structure, which they relaxed again on metals and left as it was elsewhere, so another form may be lower in them. Each value is for the lowest structure found in which the adsorbate stays whole, counted from the clean slab and the free adsorbate, and is negative for binding. A member that reacted in every start, or in effect in its lowest structure, is missing. Reactions weren't searched for and no barrier was calculated, so a member with no remark on a lower product may be only metastable too. Members can also differ in their cell, as each one's coverage shows, and unlike surfaces in their slab's thickness and in how fully they're ended."], "members": [{"member": "a free sheet of graphene", "note": "0.8 per nm²; N bonded to the surface's C at 1.46 Å; its class is unchecked against measurements", "r²SCAN+rVV10": -0.41, "rev-vdW-DF2": -0.75, "RPBE-D3": -0.6}, {"member": "graphite(0001)", "note": "0.8 per nm²; N bonded to the surface's C at 1.46 Å; its class is unchecked against measurements", "r²SCAN+rVV10": -0.39, "rev-vdW-DF2": -0.73, "RPBE-D3": -0.55}, {"member": "a free monolayer of h-BN", "note": "0.7 per nm²; N bonded to the surface's B at 1.51 Å; its class is unchecked against measurements", "r²SCAN+rVV10": -0.22, "rev-vdW-DF2": -0.53, "RPBE-D3": -0.42, "HSE06-D3": -0.25, "ωB97M-V": -0.08}, {"member": "a free monolayer of MoS₂", "note": "0.7 per nm²; N bonded to the surface's S at 1.53 Å; its class is unchecked against measurements", "r²SCAN+rVV10": -1.12, "rev-vdW-DF2": -1.46, "RPBE-D3": -1.42, "HSE06-D3": -1.05, "ωB97M-V": -0.69}, {"member": "a free monolayer of MoSe₂", "note": "0.7 per nm²; N bonded to the surface's Mo at 2.01 Å, reaching below the outermost atoms; the search also met a lower product of a reaction, at -2.74 eV in r²SCAN+rVV10; its class is unchecked against measurements", "r²SCAN+rVV10": -1.88, "rev-vdW-DF2": -2.42, "RPBE-D3": -1.84, "HSE06-D3": -1.81, "ωB97M-V": -1.61}, {"member": "a free monolayer of WS₂", "note": "0.7 per nm²; N bonded to the surface's W at 1.96 Å, reaching below the outermost atoms; the search also met a lower product of a reaction, at -2.68 eV in r²SCAN+rVV10; its class is unchecked against measurements", "r²SCAN+rVV10": -0.99, "rev-vdW-DF2": -1.48, "RPBE-D3": -0.89, "HSE06-D3": -0.91, "ωB97M-V": -0.75}], "agreement": {"margin": 0.05, "all methods": {"on_each_member's_sign": {"agree": 6, "disagree": 0}, "on_each_pair's_order": {"agree": 13, "disagree": 1, "too_close_to_tell": 1}}, "rev-vdW-DF2 against r²SCAN+rVV10": {"on_each_member's_sign": {"agree": 6, "disagree": 0}, "on_each_pair's_order": {"agree": 13, "disagree": 0, "too_close_to_tell": 2}, "mean_difference": -0.393, "mean_absolute_difference_as_percent_of_the_mean_size": 47.1, "mean_absolute_difference_in_changes_between_members_as_percent_of_their_mean_size": 14.5}, "RPBE-D3 against r²SCAN+rVV10": {"on_each_member's_sign": {"agree": 6, "disagree": 0}, "on_each_pair's_order": {"agree": 14, "disagree": 0, "too_close_to_tell": 1}, "mean_difference": -0.118, "mean_absolute_difference_as_percent_of_the_mean_size": 19.8, "mean_absolute_difference_in_changes_between_members_as_percent_of_their_mean_size": 24.8}, "HSE06-D3 against r²SCAN+rVV10": {"on_each_member's_sign": {"agree": 4, "disagree": 0}, "on_each_pair's_order": {"agree": 6, "disagree": 0}, "mean_difference": 0.0475, "mean_absolute_difference_as_percent_of_the_mean_size": 5.9, "mean_absolute_difference_in_changes_between_members_as_percent_of_their_mean_size": 6.5}, "ωB97M-V against r²SCAN+rVV10": {"on_each_member's_sign": {"agree": 4, "disagree": 0}, "on_each_pair's_order": {"agree": 5, "disagree": 1}, "mean_difference": 0.27, "mean_absolute_difference_as_percent_of_the_mean_size": 25.7, "mean_absolute_difference_in_changes_between_members_as_percent_of_their_mean_size": 17.6}}}]}